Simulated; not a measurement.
{"title": "W dissolved in Ti₃SiC₂", "series": ["Guests in Ti₃SiC₂, between the sites", "Guests in Ti₃SiC₂, on the Si site", "Guests in Ti₃SiC₂, on the Ti site", "W in conducting carbides, between the sites", "W in conducting carbides, on a metal's site", "W in conducting carbides, on a non-metal's site"], "method": "Plane-wave PAW DFT in our DFT code, in a neutral periodic cell of the ideal crystal, of fixed size, at 0 K, with no zero-point energy or spin–orbit coupling. The learned potential PET-OMat-S 1.0 proposed starting structures, and gives none of the values. r²SCAN relaxed them with quicker settings: a 2×2×2 k-mesh, a smearing of 0.2 eV, coarser grids, larger cores for a host's late metals, and plane waves that fade out around 390 eV. r²SCAN's energies are single points at those structures, on a 6×6×4 mesh (interpolated from a coarser one) with that cutoff at 390 eV and a search for lower electronic and magnetic states, and are extrapolated from a smearing of 0.1 eV to none. PBEsol, RPBE and optB86b-vdW gave single points on the coarse mesh, with spin only where r²SCAN has moments and with those structures stretched to each one's own lattice, and take r²SCAN's correction for the mesh.", "definitions": "A solution energy is that of putting one guest atom in the crystal, and is positive where that costs energy. The guest comes from body-centred cubic W. A removed host atom joins its own pure element (hexagonal close-packed Ti; diamond-cubic Si; diamond), so energies for different sites aren't for one equilibrium. A relaxation volume is by how much the defect would swell the crystal at a fixed shape (which the bulk modulus also assumes), from the cell's pressure. The strain energy is roughly what that swelling would take off the solution energy, and hasn't been taken off.", "known_errors": "These solution energies haven't been checked against measurements. In tests, a final mesh 1.6 times as dense moved 9 solution energies by 0.03 eV on average (0.9% of their size, and 0.06 eV at most). Cells of twice the size moved 15 solution energies by 0.05 eV on average (1.4% of their size, and 0.19 eV at most). VASP in our DFT code's place moved 9 solution energies by 0.01 eV on average (0.3% of their size, and 0.03 eV at most).", "host": {"name": "Ti₃SiC₂", "structure": "layered MAX phase", "space_group": "P6_3/mmc (194)", "r²SCAN lattice constants, Å": [3.067, 3.067, 17.681], "r²SCAN bulk modulus, GPa": 193, "supercell": "192 sites, at least 12.27 Å from their images", "formation energy, eV per atom": {"r²SCAN": -0.97, "PBEsol": -0.93, "RPBE": -0.86, "optB86b-vdW": -0.93}, "r²SCAN mean Bader charges, e": {"Ti": 1.62, "Si": -1.04, "C": -1.92}}, "sites": {"on the Ti site": {"solution energy, eV": {"against pure Ti": {"r²SCAN": 1.27, "PBEsol": 0.91, "RPBE": 1.0, "optB86b-vdW": 1.04}}, "agreement": "r²SCAN, PBEsol, RPBE and optB86b-vdW put it from 0.91 to 1.27 eV, a spread of 28% of r²SCAN's value.", "in r²SCAN": {"guest's nearest atoms' distances, Å": {"C": [2.18, 2.18, 2.18, 2.18, 2.18, 2.18]}, "guest's Bader charge, e": 1.68, "guest's Bader volume, Å³": 11.6, "guest's moment, μB": 0.0, "relaxation volume, Å³": -1.5, "those distances in the perfect crystal, Å": {"C": [2.19, 2.19, 2.19, 2.19, 2.19, 2.19]}, "guest's distance from the site, Å": 0.0, "largest move of a host atom, Å": 0.01, "strain energy of the fixed cell, eV": 0.0, "atoms around the guest (x y z from it, Å)": "C 0.00 -1.77 1.27; C -1.53 0.88 1.27; C 1.53 0.89 1.27; C 1.53 -0.88 -1.28; C -1.53 -0.88 -1.28; C 0.00 1.77 -1.28; Ti -1.54 -0.89 2.39; Ti 0.00 1.78 2.39; Ti 1.54 -0.89 2.40; Ti 0.00 -1.78 -2.40; Ti 1.54 0.89 -2.40; Ti -1.54 0.89 -2.40; Ti 1.54 -2.66 0.00; Ti -1.54 -2.66 0.00; Ti -3.07 0.00 0.00; Ti 3.07 0.00 0.00; Ti -1.54 2.66 0.00; Ti 1.54 2.66 0.00", "each Wyckoff site's energy over the lowest, with the quicker settings, eV": [["2a", 0.0], ["4f", 0.08]]}}, "on the Si site": {"solution energy, eV": {"against pure Si": {"r²SCAN": 2.05, "PBEsol": 2.49, "RPBE": 2.11, "optB86b-vdW": 2.26}}, "agreement": "r²SCAN, PBEsol, RPBE and optB86b-vdW put it from 2.05 to 2.49 eV, a spread of 21% of r²SCAN's value.", "in r²SCAN": {"guest's nearest atoms' distances, Å": {"Ti": [2.75, 2.75, 2.75, 2.75, 2.76, 2.76], "Si": [2.82, 2.82, 2.83, 2.83, 2.83, 2.83]}, "guest's Bader charge, e": -0.72, "guest's Bader volume, Å³": 20.8, "guest's moment, μB": 0.0, "relaxation volume, Å³": 5.6, "those distances in the perfect crystal, Å": {"Ti": [2.7, 2.7, 2.7, 2.7, 2.7, 2.7], "Si": [3.07, 3.07, 3.07, 3.07, 3.07, 3.07]}, "guest's distance from the site, Å": 0.01, "largest move of a host atom, Å": 0.25, "strain energy of the fixed cell, eV": 0.01, "atoms around the guest (x y z from it, Å)": "Ti -1.50 0.87 2.13; Ti -1.50 0.87 -2.13; Ti 0.01 -1.74 2.13; Ti 0.01 -1.74 -2.13; Ti 1.52 0.87 2.13; Ti 1.52 0.87 -2.13; Si -2.82 -0.01 0.00; Si -1.39 2.45 0.00; Si 1.43 -2.44 0.00; Si 2.83 -0.01 0.00; Si -1.41 -2.45 0.00; Si 1.41 2.45 0.00"}}, "added, as an interstitial": {"solution energy, eV": {"r²SCAN": 2.65, "PBEsol": 2.82, "RPBE": 2.65, "optB86b-vdW": 2.83}, "agreement": "r²SCAN, PBEsol, RPBE and optB86b-vdW put it from 2.65 to 2.83 eV, a spread of 7% of r²SCAN's value.", "in r²SCAN": {"form": "The guest lies off the sites, 0.93 Å from the nearest. Empty or shared sites: Si (0.9 Å from the guest), Si (3.4 Å from the guest). An atom of Si (2.4 Å from the guest) lies off the sites, 2.32 Å from an atom of Si. An atom of Si (4.2 Å from the guest) lies off the sites, 2.39 Å from an atom of Si.", "guest's nearest atoms' distances, Å": {"Si": [2.37, 2.48, 2.53, 2.72], "Ti": [2.56, 2.56, 2.68, 2.68]}, "guest's Bader charge, e": -0.78, "guest's Bader volume, Å³": 20.1, "guest's moment, μB": 0.0, "relaxation volume, Å³": 15.6, "atoms around the guest (x y z from it, Å)": "Si -2.30 -0.58 0.00; Si 2.46 0.34 0.00; Si 0.70 -2.43 0.00; Ti 0.69 1.21 2.15; Ti 0.69 1.21 -2.15; Ti -0.87 -1.46 2.07; Ti -0.87 -1.46 -2.07; Si 0.50 2.68 0.00; Ti 2.18 -1.44 2.03; Ti 2.18 -1.44 -2.03; C 0.66 -0.59 3.20; C 0.66 -0.59 -3.20; Ti -2.39 1.19 -2.01; Ti -2.39 1.19 2.01", "strain energy of the fixed cell, eV": 0.06}}}, "run_times": ["r²SCAN relaxation of the perfect supercell, in our DFT code (192 atoms): 189 s on 16 vCPUs (AMD EPYC).", "r²SCAN single points at the full cutoff, on the fine mesh with a search for lower electronic states, and on the coarse mesh, in our DFT code, 7 runs (192 to 193 atoms): 740 to 3,867 s each on 32 vCPUs (AMD EPYC, AMD EPYC 9755, Intel Xeon).", "single points in PBEsol, RPBE, optB86b-vdW, in our DFT code, 4 runs (192 to 193 atoms): 301 to 2,875 s each on 8 vCPUs (AMD EPYC, Intel Xeon).", "relaxations of a reference crystal or molecule in each functional, in our DFT code, 10 runs (1 to 12 atoms): 4 to 38 s each on 8 vCPUs (AMD EPYC).", "a search for single sites' forms with the learned potential PET-OMat-S 1.0, which only proposes structures, 2 runs (192 atoms): 130 to 193 s each on 4 vCPUs (AMD EPYC).", "r²SCAN relaxations of one site, in our DFT code, 2 runs (192 atoms): 510 to 1,262 s each on 8 vCPUs (AMD EPYC).", "a search for forms and paths with the learned potential PET-OMat-S 1.0, which only proposes structures (193 atoms): 2,190 s on 8 vCPUs (AMD EPYC).", "a stretch of the search for the lowest path, which is many r²SCAN relaxations and elastic bands, in our DFT code, 10 runs (193 atoms): 2 to 7,910 s each on 16 vCPUs (AMD EPYC, AMD EPYC 9755, Intel Xeon).", "single points in HSE06, in our DFT code (193 atoms): 76 s on one H100."]}